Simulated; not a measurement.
{"series": "Adsorption of the hydrides of group 15 on θ-TaN(0001), with a full layer of NH in the places of the next N", "what_changes": "the element", "about": "These values are gathered from the members' own records, and the series may have further members that aren't given here. A pair of members is compared in the methods that have both. The methods disagree on it if two put it in opposite orders, each by more than any stated margin, and it's otherwise too close to tell if one is within that margin. Signs are counted likewise. A percentage is null where the mean size is within the margin. Agreement between methods doesn't show that they're right.", "quantities": [{"quantity": "adsorption energy, in eV", "methods_and_checks": ["Plane-wave PAW DFT, with one adsorbate in a periodic slab's cell. A learned potential proposed the poses, r²SCAN+rVV10 relaxed the best, and the other functionals took its lowest structure, which they relaxed again on metals and left as it was elsewhere, so another form may be lower in them. Each value is for the lowest structure found in which the adsorbate stays whole, counted from the clean slab and the free adsorbate, and is negative for binding. A member that reacted in every start, or in effect in its lowest structure, is missing. Reactions weren't searched for and no barrier was calculated, so a member with no remark on a lower product may be only metastable too. Members can also differ in their cell, as each one's coverage shows, and unlike surfaces in their slab's thickness and in how fully they're ended."], "members": [{"member": "NH3", "note": "1.1 per nm²; hydrogen-bonded; its class is unchecked against measurements", "r²SCAN+rVV10": -0.23, "rev-vdW-DF2": -0.19, "vdW-DF2": -0.2}, {"member": "PH3", "note": "1.1 per nm²; no bond to the surface; its class is unchecked against measurements", "r²SCAN+rVV10": -0.22, "rev-vdW-DF2": -0.2, "vdW-DF2": -0.22}, {"member": "AsH3", "note": "1.1 per nm²; no bond to the surface; its class is unchecked against measurements", "r²SCAN+rVV10": -0.23, "rev-vdW-DF2": -0.21, "vdW-DF2": -0.22}], "agreement": {"margin": 0.05, "all methods": {"on_each_member's_sign": {"agree": 3, "disagree": 0}, "on_each_pair's_order": {"agree": 0, "disagree": 0, "too_close_to_tell": 3}}, "rev-vdW-DF2 against r²SCAN+rVV10": {"on_each_member's_sign": {"agree": 3, "disagree": 0}, "on_each_pair's_order": {"agree": 0, "disagree": 0, "too_close_to_tell": 3}, "mean_difference": 0.0267, "mean_absolute_difference_as_percent_of_the_mean_size": 11.8, "mean_absolute_difference_in_changes_between_members_as_percent_of_their_mean_size": null}, "vdW-DF2 against r²SCAN+rVV10": {"on_each_member's_sign": {"agree": 3, "disagree": 0}, "on_each_pair's_order": {"agree": 0, "disagree": 0, "too_close_to_tell": 3}, "mean_difference": 0.0133, "mean_absolute_difference_as_percent_of_the_mean_size": 5.9, "mean_absolute_difference_in_changes_between_members_as_percent_of_their_mean_size": null}}}]}